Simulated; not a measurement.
{"formula": "Fr2ICl", "space_group": "R-3m", "property": "orbital make-up of the electronic states", "method": {"name": "r²SCAN+rVV10, with Löwdin's projections of the states", "program": "our DFT code", "known_error": "In our tests on 61 crystals, our DFT code and VASP agreed within 0.05 eV on a centre and 1 point on a share nine times in ten, but another choice of orbitals often changes a share by 10 to 60% of itself, and typically moves a centre by 0.1 eV, or by 0.3 for an early metal's d and 0.7 for a metal's p."}, "notes": ["Our DFT code projects the states on free atoms' orbitals, made orthogonal by Löwdin's method, and our own script averages over energy, so counts and shares are approximate.", "A shell's centre is the mean energy of the middle 80% of its filled states, over all its element's atoms, and its marks are the means around their 10% and 90% points. Its count includes its share of the bonds, so a formally empty shell has one too.", "Energies are from the valence-band top, and states are counted down to −17 eV. A shell may have gaps between its marks, so its centre is a mean and needn't be a level. Weight in a distant band can pull a mark far out, and the centre too.", "The shares of the highest filled and the lowest empty state are means over any states that are degenerate with them. Those within 0.3 eV can differ, since a flatter band nearby can outweigh that state.", "These states are calculated without spin–orbit coupling, which would split I 5p.", "The remaining notes are on the crystal's structure and ground state.", "Nearly all the compounds of Fr from which the hull is built are copies of like elements' compounds, so a missing competing phase is likelier than usual.", "The gap of a halide in r²SCAN+rVV10 is typically 25 to 35% too narrow, by our tests.", "With spin–orbit coupling a gap in r²SCAN+rVV10 is usually too narrow, so it needn't be nearer the real one than the gap without."], "caution": "Some of these results are doubtful; see the notes after them.", "structure": {"cell": {"a": 5.25, "c": 25.731}, "sites": [["Fr", "6c", 0, 0, 0.2396], ["I", "3a", 0, 0, 0], ["Cl", "3b", 0, 0, 0.5]], "relaxed_in": "r²SCAN+rVV10", "starting_structure": "a guess, made by putting other elements into another crystal's structure, with its cell estimated from like compounds, by learned potentials and a fit to DFT's volumes"}, "values": {"filled_shells": {"I 5p": {"electrons_per_atom": 5.7, "centre_eV": -0.22, "lower_mark_eV": -0.6, "upper_mark_eV": -0.1}, "Cl 3p": {"electrons_per_atom": 5.8, "centre_eV": -1.15, "lower_mark_eV": -1.4, "upper_mark_eV": -0.9}}, "shares_within_0.3_eV_of_the_valence_band_top_percent": {"I 5p": 92, "Cl 3p": 3, "the rest": 5}, "shares_within_0.3_eV_of_the_conduction_band_bottom_percent": {"I 5p": 1, "Cl 3p": 1, "the rest": 98}, "shares_of_the_highest_filled_state_percent": {"I 5p": 96, "Cl 3p": 2, "the rest": 2}, "shares_of_the_lowest_empty_state_percent": {"the rest": 100}}, "ground_state": {"method": "r²SCAN+rVV10", "program": "our DFT code", "energy_above_hull_meV_per_atom": 60, "magnetic_order": "none"}, "notes_on_the_results": {"notes": ["The rest of the states lies in shells that aren't named, such as most elements' outer s, or in no orbital, as between the atoms. At the conduction-band bottom it is so large that the named shells are a poor description. Most metals' empty p shells aren't projected on, so their neighbours' counts and shares take in part of that weight."]}, "run_times": {"this_property": ["Our DFT code, r²SCAN+rVV10 single point with density of states (4 atoms, 6×6×6 k-mesh, 13×13×13 k-mesh for the density of states): 18 s on 16 vCPUs (Intel Xeon)."]}}